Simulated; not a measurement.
{"formula": "Sr6Cr2RuO12", "space_group": "C2/m", "property": "magnetic ground state among collinear orders", "method": {"name": "r²SCAN", "program": "dft", "known_error": "On oxides and halides that come out as metals without a U in our tests, it told rightly whether a magnet has a net moment or is an antiferromagnet in 25 of 44, and gave moments to 32 of 38 that have no magnetic order. Its competing phases and elements may have used any of our builds. Put on one zero, their energies agreed within 0.13 meV per atom in nine of ten, but about one magnetic run in fifty ended in another state."}, "notes": ["The moments are spins alone, and a site's is that within a sphere whose radius is about 0.4 of its atom's shortest bond. That holds only a third to three quarters of a 4d or 5d ion's spin.", "A label such as O2 counts that element's sites, in the structure's order.", "The polarisation is averaged over about 0.1 eV.", "Without a U, r²SCAN can turn an insulating oxide or halide with moments into a metal.", "r²SCAN can give a metal moments that are too large, or that the real one lacks, and can choose the wrong order."], "caution": "Some of these results are doubtful; see the notes after them.", "structure": {"cell": {"a": 16.181, "b": 5.393, "c": 6.891, "beta": 113.02}, "sites": [["Sr", "4i", 0.1213, 0, 0.7099], ["Sr", "4i", 0.2186, 0, 0.2937], ["Sr", "4i", 0.451, 0, 0.7048], ["Cr", "4i", 0.3321, 0, 0.9995], ["Ru", "2a", 0, 0, 0], ["O", "4e", 0.25, 0.25, 0], ["O", "4i", 0.0525, 0, 0.3171], ["O", "4i", 0.2798, 0, 0.6832], ["O", "4i", 0.3858, 0, 0.3177], ["O", "8j", 0.0842, 0.2523, 1.0002]], "relaxed_in": "r²SCAN", "starting_structure": "a guess, made by putting other elements into another crystal's structure, and relaxing or resizing it with learned potentials"}, "values": {"magnetic_order": "ferrimagnetic", "kind_of_order_is_decided_in_this_method": false, "net_moment_μB_per_formula_unit": 2.0, "magnetisation_T": 0.084, "site_moments_μB": {"Cr": 1.86, "Ru": -1.35, "O2": -0.07, "O5": -0.14}, "spin_polarisation_at_fermi_level_percent": 100, "whole_band_gap_of_the_insulating_spin_eV": 2.41, "list_of_orders": [{"order": "the ground state's order (spins opposed in none of the Cr–Cr pairs at 3.80 Å, all of the Cr–Ru pairs at 3.90 Å and all at 6.81 Å)", "energy_meV_per_magnetic_atom": -110}, {"order": "spins opposed in none of the Cr–Cr pairs at 3.80 Å, all of the Cr–Ru pairs at 3.90 Å and none at 6.81 Å", "energy_meV_per_magnetic_atom": -108}, {"order": "spins opposed in all of the Cr–Cr pairs at 3.80 Å, all of the Cr–Ru pairs at 3.90 Å and none at 6.81 Å", "energy_meV_per_magnetic_atom": -104}, {"order": "parallel spins", "energy_meV_per_magnetic_atom": 0}]}, "ground_state": {"method": "r²SCAN", "program": "dft", "energy_above_hull_meV_per_atom": 3}, "notes_on_the_results": {"notes": ["By their coarse meshes of k-points, the list's energies can be several meV off.", "The magnetic order is undecided, since the lowest states are too close to rank with confidence. One of them has opposed spins and no net moment, and the values are for another. Spins are parallel out to 3.79 Å, and opposed in all of the Cr–Ru pairs at 3.83 Å and in all at 5.38 Å. The pairs that O bridges at over 140° are Cr–O–Cr at 3.79 Å (180°), all parallel; and Cr–O–Ru at 3.83 Å (180°), all opposed.", "This is the lowest state found from 20 collinear starts. The list's distances and energies, per Cr or Ru atom, are from rougher runs with fewer k-points, on the structure relaxed from parallel spins. With the two compared states relaxed and with the full k-points, this state lies 151 meV per Cr or Ru atom below parallel spins. The list leaves out further states, from −100 up.", "The ground state's Fermi level lies about 0.3 eV below a gap of about 0.5 eV, with 1 hole between them for every 21 atoms. It is a half-metal, with its gap in the minority spin.", "The ground state leaves out spin–orbit coupling, which is strong on Ru, and can change or remove the moments, and with them the order and any gap."]}}